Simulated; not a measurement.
{"material": "I4/mmm Sr₂ZnN₂(001) on P-3m1 SbTe(0001)", "family": "junctions of semiconductors and insulators", "design": {"substrate": "SbTe", "film": "Sr2ZnN2", "fit": 1}, "method": "Our DFT code. r²SCAN+rVV10 with PAW at 480 eV and a dipole correction, on two stoichiometric slabs that meet at one interface, in vacuum. A metal's slab is about 12 Å thick, and another's about 18 to 22 Å, or less in the densest crystals. The learned potential PET-MAD, with D3, thins the strained film, relaxes each slab's far face, and searches the placings of a few stored endings. It moves a magnetic metal, and some other magnets, only as a whole, and those thin as a usual metal does. For up to three pairs of endings, DFT then relaxes up to 6 Å on each side of the interface, with the rest of the film rigid, and the same atoms of each slab alone. The values are those of the pair with the highest work of separation less the cost of its two cuts, which is the potential's less what the bare slabs gain in DFT. Band edges are the unstrained bulk crystals' in HSE06, plus spin–orbit shifts from r²SCAN in VASP where an element is as heavy as Cu (in a magnet, only with Se, Br, Te or I). They are lined up by the atoms' potentials in each slab's middle, and followed to the interface along any field there. Where a metal's carriers enter r²SCAN's own bands, they are read just behind the relaxed atoms. The crystals were relaxed once beforehand in VASP's r²SCAN+rVV10, and PET-MAD ranked their faces.", "check_against_measurements": {"summary": "The valence offsets were compared with published measurements on 103 pairs, whatever face was measured, and the conduction offsets on 40, many of them derived from measured gaps. They were 0.91 and 0.93 eV off (root mean square). Half of the valence offsets were within 0.38 eV, but 19 missed by over 1 eV, and the worst by 3.9 eV. Sorted afterwards, those with a face that is said to be made neutral by a partly filled plane, or with a warning of a field, did no better than predicting no change, and those with a gap of over 6 eV were about 1.2 eV off. The work and the dipole are unchecked. About a fifth of the library was added after this comparison: most of its magnets, ordered alloys and semimetals, every crystal of over 24 atoms, and those with Pr, Nd or a noble gas.", "properties": {"valence offset": {"bar": "missed, with a mean error in a change of 0.92 eV, against a bar of 0.35 and 1.76 for predicting no change", "least_change_taken_as_resolved": "0.95 eV"}, "conduction offset": {"bar": "missed, with a mean error in a change of 0.70 eV, against a bar of 0.35 and 1.42 for predicting no change", "least_change_taken_as_resolved": "0.95 eV"}}}, "known_limit": "Our DFT code often warns that a k-mesh, which is shifted off Γ, lacks the crystal's symmetry. For 107 bulk crystals with that warning, the HSE06 gaps were within 0.1 eV of VASP's. Its effect on the slabs is untested.", "no_result": "The band edges of bulk SbTe couldn't be calculated, so no DFT was run on the interface. The electrons did not reach self-consistency.", "run_times": ["structure search with the learned potential PET-MAD and D3 (244 atoms): 264 s on 16 vCPUs (AMD EPYC).", "r²SCAN+rVV10 potentials and edges of a bulk crystal in our DFT code, 2 runs (5 to 12 atoms): 4 to 6 s each on 16 vCPUs (AMD EPYC).", "HSE06 band edges of a bulk crystal in our DFT code, 2 runs (5 to 12 atoms): 6 to 38 s each on 16 vCPUs (AMD EPYC)."]}